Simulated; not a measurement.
{"formula": "Y4Rh", "space_group": "Pm", "property": "magnetic ground state among collinear orders", "method": {"name": "r²SCAN", "program": "dft", "known_error": "On metals with no moment on V to Ni or in an f shell in our tests, it told rightly whether a magnet has a net moment or is an antiferromagnet in 4 of 7, gave moments to 7 of 18 that have no magnetic order, and made weak magnets' moments several times too large. Its competing phases and elements may have used any of our builds. Put on one zero, their energies agreed within 0.13 meV per atom in nine of ten, but about one magnetic run in fifty ended in another state."}, "notes": ["The moments are spins alone, and a site's is that within a sphere whose radius is about 0.4 of its atom's shortest bond.", "A label such as Y3 counts that element's sites, in the structure's order.", "The polarisation is averaged over about 0.1 eV."], "caution": "Some of these results are doubtful; see the notes after them.", "structure": {"cell": {"a": 6.372, "b": 9.659, "c": 7.073, "beta": 90.05}, "sites": [["Y", "1a", 0, 0, 0], ["Y", "1a", 0.2124, 0, 0.4984], ["Y", "1b", 0.502, 0.5, 0.57], ["Y", "1b", 0.7012, 0.5, 0.0828], ["Y", "2c", 0.0169, 0.3136, 0.7111], ["Y", "2c", 0.1817, 0.3176, 0.2131], ["Y", "2c", 0.5335, 0.1787, 0.8619], ["Y", "2c", 0.6787, 0.1855, 0.3609], ["Rh", "1a", 0.4099, 0, 0.1565], ["Rh", "1a", 0.8045, 0, 0.6544], ["Rh", "1b", 0.9169, 0.5, 0.4193]], "relaxed_in": "r²SCAN", "starting_structure": "a guess, made by putting other elements into another crystal's structure, and relaxing or resizing it with learned potentials"}, "values": {"magnetic_order": "ferromagnetic", "kind_of_order_is_decided_in_this_method": true, "net_moment_μB_per_formula_unit": 0.91, "magnetisation_T": 0.073, "site_moments_μB": {"Y3": 0.08, "Y4": 0.09, "Y5": 0.09, "Y6": 0.08, "Y7": 0.07, "Y8": 0.06, "Rh1": 0.06, "Rh2": 0.06, "Rh3": 0.05}, "spin_polarisation_at_fermi_level_percent": 3, "list_of_orders": [{"order": "parallel spins", "energy_meV_per_magnetic_atom": 0}, {"order": "no moments", "energy_meV_per_magnetic_atom": 14.8}]}, "ground_state": {"method": "r²SCAN", "program": "dft", "energy_above_hull_meV_per_atom": 27}, "notes_on_the_results": {"notes": ["By their coarse meshes of k-points, the list's energies can be several meV off.", "DFT often gives a metal weak moments that the real one lacks, so this one's may not be real.", "This is the lowest state found from 11 collinear starts. The list's distances and energies, per magnetic atom, are from rougher runs with fewer k-points, on the structure relaxed from parallel spins. With the two compared states relaxed and with the full k-points, the best other state lies 13.5 meV per magnetic atom higher. The atoms that count as magnetic here are 5/6 of the Y and 2/3 of the Rh."]}}